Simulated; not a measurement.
{"material": "amorphous Si₇₆Al₁₇Mg₇ oxide", "family": "silicate, aluminate and oxynitride glasses", "design": {"Al": 17, "Mg": 7, "Sr": 0, "La": 0, "Y": 0, "Sc": 0, "Ta": 0, "Ti": 0, "nitrogen": 0}, "nominal_atomic_percent": {"Si": 26.71, "Al": 5.97, "Mg": 2.46, "O": 64.85}, "method": "One small cell of this glass, which a learned potential quenched from the melt. r²SCAN in the DFT code relaxed the atoms without spin, in a cell whose volume the potential had set, and HSE06 was run on the result. A gap lies between a cell's highest filled and lowest empty levels at Γ, so tail and defect states count. The formation energy is from the elements' crystals and O₂ and N₂ molecules, with no correction. The quench is many orders of magnitude faster than any real melt's, and the glass has no hydrogen or pores, so a deposited film may be denser or lighter. This composition may crystallise or unmix when it is really melted.", "check_against_measurements": "None of these values has been checked against measurements.", "atoms_in_the_cell": {"Al": 6, "Mg": 2, "O": 53, "Si": 21}, "shows_crystalline_order": false, "formation_energy_ev_per_atom": -2.935, "r2scan_gap_ev": 4.792, "hse06_gap_ev": 5.883, "relaxation": {"converged": true, "steps": 7, "energy_change_ev": -0.098, "largest_force_left_ev_per_angstrom": 0.029}, "structure_from_the_learned_potential": {"cubic_cell_side_angstrom": 10.589, "positions_angstrom": {"Al": [[3.369, 2.45, 9.755], [0.099, 3.123, 4.358], [6.902, 3.026, 5.525], [8.417, 1.034, 10.518], [6.627, 9.695, 3.024], [6.229, 10.474, 5.739]], "Mg": [[7.468, 1.682, 2.798], [1.326, 0.132, 0.966]], "O": [[2.027, 8.974, 9.784], [7.458, 9.517, 6.459], [0.784, 9.292, 2.018], [8.263, 6.568, 3.848], [0.245, 8.746, 6.879], [6.779, 6.911, 6.023], [8.726, 4.243, 7.611], [3.592, 4.727, 7.276], [10.526, 3.316, 6.098], [1.537, 2.889, 3.473], [1.896, 1.514, 10.013], [7.804, 10.024, 0.045], [7.894, 4.554, 5.427], [2.164, 0.016, 6.713], [5.648, 9.618, 4.388], [10.118, 6.141, 6.473], [7.535, 1.355, 5.652], [10.119, 4.797, 4.292], [0.218, 7.138, 8.869], [4.513, 1.945, 0.358], [4.031, 3.937, 2.956], [5.939, 0.505, 2.084], [4.581, 8.244, 10.292], [8.059, 2.365, 1.139], [6.37, 2.962, 3.816], [5.175, 5.889, 9.184], [10.188, 0.27, 5.592], [9.308, 2.102, 3.924], [7.093, 7.409, 10.278], [3.892, 10.43, 8.855], [8.542, 7.665, 7.833], [8.152, 1.953, 9.053], [2.702, 6.578, 8.933], [3.49, 2.15, 7.857], [5.642, 3.258, 6.625], [3.404, 2.831, 5.281], [10.453, 3.096, 9.231], [3.501, 10.278, 0.934], [3.264, 4.137, 9.782], [10.188, 0.874, 0.104], [9.388, 7.983, 0.783], [5.921, 8.155, 8.076], [8.137, 10.523, 3.631], [1.26, 7.015, 0.639], [8.198, 4.376, 10.104], [6.401, 4.362, 1.608], [0.148, 0.602, 8.145], [0.017, 6.842, 2.809], [3.567, 1.406, 2.87], [4.84, 0.479, 6.512], [8.973, 4.792, 1.978], [7.074, 8.421, 2.016], [5.856, 5.478, 4.01]], "Si": [[7.19, 8.082, 7.08], [5.714, 7.386, 9.478], [3.556, 0.497, 7.409], [10.082, 7.423, 7.478], [3.566, 9.455, 10.09], [7.859, 8.508, 0.627], [7.903, 4.012, 1.041], [1.553, 7.374, 9.702], [9.5, 5.766, 3.17], [8.847, 3.405, 8.96], [8.89, 0.788, 4.81], [4.057, 3.29, 6.697], [0.213, 7.885, 1.586], [7.161, 5.957, 4.823], [4.451, 0.922, 1.582], [0.541, 10.337, 6.831], [5.618, 4.205, 3.024], [0.372, 1.57, 9.424], [3.694, 5.317, 8.814], [3.114, 2.766, 3.662], [9.562, 4.618, 6.233]]}}, "structure_relaxed_by_dft": {"cubic_cell_side_angstrom": 10.589, "positions_angstrom": {"Al": [[3.363, 2.445, 9.775], [0.104, 3.144, 4.369], [6.927, 3.019, 5.52], [8.384, 1.023, 10.466], [6.625, 9.657, 3.044], [6.239, 10.473, 5.762]], "Mg": [[7.44, 1.656, 2.771], [1.285, 0.047, 0.872]], "O": [[2.018, 8.952, 9.813], [7.474, 9.537, 6.5], [0.768, 9.273, 2.005], [8.239, 6.548, 3.817], [0.224, 8.777, 6.903], [6.817, 6.95, 5.998], [8.748, 4.318, 7.639], [3.628, 4.72, 7.293], [10.489, 3.314, 6.107], [1.56, 2.898, 3.506], [1.872, 1.528, 10.021], [7.768, 10.021, 0.048], [7.908, 4.556, 5.437], [2.16, 0.033, 6.709], [5.671, 9.617, 4.417], [10.129, 6.162, 6.455], [7.549, 1.346, 5.614], [10.117, 4.808, 4.305], [0.227, 7.118, 8.857], [4.511, 1.941, 0.38], [4.043, 3.934, 2.945], [5.921, 0.461, 2.081], [4.594, 8.259, 10.278], [8.038, 2.354, 1.115], [6.374, 2.957, 3.814], [5.175, 5.885, 9.202], [10.206, 0.288, 5.571], [9.333, 2.106, 3.896], [7.095, 7.401, 10.273], [3.864, 10.435, 8.861], [8.547, 7.659, 7.852], [8.158, 1.991, 9.024], [2.713, 6.573, 8.95], [3.503, 2.157, 7.866], [5.677, 3.248, 6.642], [3.45, 2.844, 5.284], [10.456, 3.13, 9.246], [3.474, 10.267, 0.931], [3.27, 4.136, 9.806], [10.165, 0.853, 0.056], [9.386, 7.997, 0.753], [5.924, 8.141, 8.067], [8.156, 10.524, 3.59], [1.232, 6.976, 0.642], [8.193, 4.404, 10.117], [6.402, 4.373, 1.626], [0.142, 0.659, 8.12], [10.576, 6.847, 2.808], [3.584, 1.401, 2.89], [4.834, 0.465, 6.527], [8.977, 4.749, 1.992], [7.073, 8.4, 2.02], [5.837, 5.464, 4.054]], "Si": [[7.205, 8.093, 7.088], [5.716, 7.384, 9.477], [3.55, 0.502, 7.412], [10.085, 7.43, 7.474], [3.554, 9.445, 10.092], [7.854, 8.502, 0.627], [7.895, 4.003, 1.045], [1.545, 7.35, 9.717], [9.49, 5.757, 3.16], [8.854, 3.45, 8.966], [8.911, 0.786, 4.757], [4.091, 3.291, 6.702], [0.2, 7.872, 1.578], [7.16, 5.958, 4.827], [4.437, 0.895, 1.591], [0.534, 10.362, 6.831], [5.624, 4.214, 3.041], [0.352, 1.602, 9.42], [3.701, 5.308, 8.829], [3.138, 2.77, 3.669], [9.559, 4.639, 6.231]]}}, "run_times": ["a learned potential's quench at 7 K/ps in LAMMPS, 4 melts to a run, 4 runs (401 atoms): 4,045 to 4,812 s each on 4 vCPUs (AMD EPYC).", "a learned potential's quench of 6 small cells in LAMMPS (77 atoms): 207 s on 4 vCPUs (AMD EPYC).", "r²SCAN relaxation, 6 runs (77 to 82 atoms): 17 to 160 s each on 16 vCPUs (AMD EPYC, Intel Xeon).", "r²SCAN single point, 6 runs (77 to 82 atoms): 8 to 16 s each on 16 vCPUs (Intel Xeon).", "HSE06 single point, 6 runs (77 to 82 atoms): 17 to 57 s each on 16 vCPUs (AMD EPYC, Intel Xeon)."]}